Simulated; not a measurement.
{"material": "I4/mcm Hf₂Si(211) on P6₃/mmc CaIn₂P₂(0001)", "family": "metals on semiconductors and insulators", "design": {"substrate": "CaIn2P2", "film": "Hf2Si", "fit": 1}, "method": "One abrupt interface between two stoichiometric slabs in vacuum, at 0 K, with the film strained to the substrate. Indices are on the axes of each space group's standard setting. Each crystal was relaxed beforehand in r²SCAN+rVV10 in VASP. The learned potential PET-MAD ranked its faces and endings, and with D3 chose the arrangement, and but for magnetic metals and some other magnets set the film's thinning and inner displacements and each slab's far face, which DFT holds as they are. r²SCAN+rVV10 in our DFT code (PAW, 480 eV, dipole correction) relaxed up to 6 Å on each side of the interface, and the same atoms of each slab alone, for up to three pairs of endings. The values are those of the pair with the highest work of separation less the cost of its two cuts, which is the potential's less what the bare slabs gain in DFT. Band edges are those of the unstrained bulk crystals in HSE06, plus any spin–orbit shift from r²SCAN in VASP, lined up by the atoms' potentials in each slab's middle, and followed to the interface along any field there.", "check_against_measurements": {"summary": "The barriers were compared with published measurements on 249 pairs, whatever face was measured and with a pair's two barriers related by its measured gap, and were 0.45 eV off for electrons and 0.53 for holes (root mean square), with the largest misses on wide gaps. Their differences between two substrates under one metal beat predicting none, though for electrons only narrowly without the gaps of over 5 eV, but those between two metals on one substrate didn't: they were 0.44 eV off against 0.38, though 70% of those measured at 0.2 eV or more had the right sign. The works were compared with those of 62 pairs, mostly from liquid drops on ceramics or glass and then raised by 28% (the median by which the solid metals' calculated surface energies exceed their liquids' measured surface tensions), and were 0.76 J/m² too high on average, most of all on nitrides, SiC and diamond, and their differences were worse than predicting none (1.04 against 0.54 J/m²). The dipole is unchecked. Where two metals' barriers were calculated to differ by 0.65 eV or more, the measured difference was typically a third of that, so a ranking of metals is the calculation's, and may not hold in real contacts. The 25 electron barriers that were calculated at 0.6 eV or less, with 1.5 eV or more for holes, were 0.5 eV too low on average. About a fifth of the library was added after this comparison: most of its magnets, ordered alloys and semimetals, every crystal of over 24 atoms, and those with Pr, Nd or a noble gas. Eleven electron barriers with those metals, seven of them Cr's, were then 0.77 eV off, or 0.43 without Cr on BN, which was 2.2 eV too low. Three more were stopped unfinished.", "properties": {"electron barrier": {"bar": "missed, with an error in a change of substrate of 0.63 eV, against a bar of 0.40 and 1.31 for predicting no change", "least_change_taken_as_resolved": "0.65 eV"}, "hole barrier": {"bar": "missed, with an error in a change of substrate of 0.80 eV, against a bar of 0.40 and 1.71 for predicting no change", "least_change_taken_as_resolved": "0.8 eV"}}, "failed": {"a barrier's change between two metals on one substrate": "an error of 0.44 eV, against a bar of 0.40 and 0.38 for predicting no change", "work of separation": "an error in a change of 1.04 J/m², against a bar of 0.45 and 0.54 for predicting no change"}}, "known_limit": "Against measurements of liquid metals on crystals with a gap, this method's works of separation did worse than predicting no change. They are those of ideal, clean faces, and can be many times the measured ones, above all on diamond, SiC and nitrides.", "warnings": ["Nothing tests how far the two crystals would react in time, or whether this interface could be grown. Other faces, endings or oxygen contents can give very different values."], "caution": "Some of these results are doubtful; see the notes after them.", "substrate": {"formula": "CaIn2P2", "space_group": "P6_3/mmc", "lattice_lengths_A": [4.036, 4.036, 17.422], "face": "(0001)", "cells_in_the_ending": 1, "outer_planes_before_relaxing": "In, P at 1.2 Å, Ca at 3.0 Å", "on_the_relaxed_bare_face": "each element's outermost atom lies at a depth of 0.0 Å for In, 1.6 Å for P and 3.5 Å for Ca", "hse06_gap_eV": 1.14, "r2scan_rvv10_gap_without_spin_orbit_coupling_eV": 0.86, "spin_orbit_coupling_included": true, "bare_ionisation_energy_eV": 4.49, "bare_electron_affinity_eV": 3.35}, "film": {"formula": "Hf2Si", "space_group": "I4/mcm", "lattice_lengths_A": [6.538, 6.538, 5.157], "face": "(211)", "cells_in_the_ending": 1, "outer_planes_before_relaxing": "HfSi, Hf₂ at 0.6 Å, HfSi at 1.2 Å, HfSi at 2.7 Å", "on_the_relaxed_bare_face": "each element's outermost atom lies at a depth of 0.0 Å for Si and 0.4 Å for Hf", "note": "The lattice lengths are the unstrained crystal's, and the bare levels the strained film's.", "bare_work_function_eV": 4.22}, "fit": "2 cells of Hf₂Si(211) on 6 of CaIn₂P₂(0001), with [01-1] along [11-20], in 84.6 Å² and 150 atoms; the film is strained by +0.9% and −3.2% in the plane and +0.7% along its normal", "values": {"electron_barrier_eV": 1.06, "hole_barrier_eV": 0.08, "work_of_separation_J_per_m2": 2.25, "shortest_distance_across_A": 2.58, "interface_dipole_eV": -0.19}, "standard_errors": {}, "definitions": {"electron_barrier_eV": "The substrate's conduction edge less the Fermi level.", "hole_barrier_eV": "The Fermi level less the substrate's valence edge.", "work_of_separation_J_per_m2": "The energy to part the interface into two relaxed slabs, with the film still strained.", "shortest_distance_across_A": "The shortest distance between an atom of the substrate and one of the film.", "interface_dipole_eV": "How far joining raises the film's levels against the substrate's, from where a common vacuum level puts them."}, "search": ["the learned potential PET-MAD, with D3's dispersion, relaxed 32 placings, and has a work of separation of 2.40 J/m² for this one", "CaIn₂P₂ ends, before relaxing and in one cell of its face, in In, P at 1.2 Å, Ca at 3.0 Å", "Hf₂Si ends, before relaxing and in one cell of its face, in HfSi, Hf₂ at 0.6 Å, HfSi at 1.2 Å, HfSi at 2.7 Å"], "other_endings": [], "bonding": "shortest distance across 2.58 Å (Si–In, the film's atom first); contacts within 1.17 times their covalent radii and 0.7 Å of both atoms' shortest: Si–In 2.4 per nm² at 2.58–2.78 Å, Hf–In 15.4 per nm² at 2.91–3.56 Å, Hf–P 1.2 per nm² at 3.02 Å", "structure": {"cell_A": [[-8.071, 0.0, 0.0], [2.018, -10.485, 0.0], [0.0, 0.0, 50.4]], "symbols": "In P Ca P In In P Ca P In In P Ca P In In P Ca P In In P Ca P In In P Ca P In In P Ca P In In P Ca P In In P Ca P In In P Ca P In In P Ca P In In P Ca P In In P Ca P In In P Ca P In In P Ca P In In P Ca P In In P Ca P In In P Ca P In Si Hf Hf Hf Hf Si Si Hf Hf Hf Hf Si Si Hf Hf Hf Hf Si Si Hf Hf Hf Hf Si Si Hf Hf Hf Hf Si Si Hf Hf Hf Hf Si Si Hf Hf Hf Hf Si Si Hf Hf Hf Hf Si Si Hf Hf Hf Hf Si Si Hf Hf Hf Hf Si", "substrate_atoms": 90, "positions_from_the_learned_potential_A": [[-2.02, -5.83, 6.73], [-4.03, -4.66, 7.98], [-4.03, -6.99, 9.71], [-2.02, -5.82, 11.53], [-4.04, -4.66, 12.71], [-4.04, -4.66, 15.49], [-2.02, -5.82, 16.66], [-4.04, -6.99, 18.45], [-4.04, -4.66, 20.24], [-2.02, -5.82, 21.42], [-2.02, -5.82, 24.2], [-4.04, -4.66, 25.37], [-4.05, -6.97, 27.13], [-1.99, -5.79, 28.77], [-4.02, -4.68, 29.93], [-4.04, -2.33, 6.73], [-6.05, -1.16, 7.98], [-6.05, -3.49, 9.71], [-4.04, -2.33, 11.53], [-6.05, -1.16, 12.71], [-6.05, -1.16, 15.49], [-4.04, -2.33, 16.66], [-6.05, -3.49, 18.45], [-6.05, -1.16, 20.24], [-4.04, -2.33, 21.42], [-4.04, -2.33, 24.2], [-6.05, -1.16, 25.37], [-6.11, -3.5, 27.25], [-4.06, -2.29, 28.97], [-6.0, -1.01, 30.19], [-6.05, -5.83, 6.73], [0.0, -4.66, 7.98], [0.0, -6.99, 9.71], [-6.05, -5.82, 11.53], [-0.0, -4.66, 12.71], [-0.0, -4.66, 15.49], [-6.05, -5.82, 16.66], [-0.0, -6.99, 18.45], [-0.0, -4.66, 20.24], [-6.05, -5.82, 21.42], [-6.05, -5.82, 24.2], [-0.0, -4.66, 25.37], [0.0, -6.99, 27.13], [-6.11, -5.89, 29.05], [-0.1, -4.86, 30.36], [-0.0, -2.33, 6.73], [-2.02, -1.16, 7.98], [-2.02, -3.49, 9.71], [-0.0, -2.33, 11.53], [-2.02, -1.16, 12.71], [-2.02, -1.16, 15.49], [-0.0, -2.33, 16.66], [-2.02, -3.49, 18.45], [-2.02, -1.16, 20.24], [-0.0, -2.33, 21.42], [-0.0, -2.33, 24.2], [-2.02, -1.16, 25.37], [-2.0, -3.45, 27.19], [-0.01, -2.38, 29.32], [-2.14, -1.02, 30.24], [-0.0, -9.32, 6.73], [-2.02, -8.15, 7.98], [-2.02, -10.48, 9.71], [-0.0, -9.32, 11.53], [-2.02, -8.15, 12.71], [-2.02, -8.15, 15.49], [-0.0, -9.32, 16.66], [-4.04, -0.0, 18.45], [-2.02, -8.15, 20.24], [-0.0, -9.32, 21.42], [-0.0, -9.32, 24.2], [-2.02, -8.15, 25.37], [-4.02, -0.01, 27.1], [-0.0, -9.35, 28.8], [-1.96, -8.1, 30.08], [-4.04, -9.32, 6.73], [-6.05, -8.15, 7.98], [-6.05, -10.48, 9.71], [-4.04, -9.32, 11.53], [-6.05, -8.15, 12.71], [-6.05, -8.15, 15.49], [-4.04, -9.32, 16.66], [0.0, 0.0, 18.45], [-6.05, -8.15, 20.24], [-4.04, -9.32, 21.42], [-4.04, -9.32, 24.2], [-6.05, -8.15, 25.37], [0.0, -0.03, 27.16], [-3.97, -9.31, 28.73], [-5.96, -8.38, 30.05], [-3.89, -4.02, 43.67], [0.09, -1.96, 43.32], [-1.37, -4.88, 43.02], [-4.89, -1.43, 42.95], [-6.37, -4.3, 42.58], [-2.41, -2.39, 42.45], [0.16, -6.03, 41.07], [-3.88, -4.1, 40.84], [-6.42, -1.73, 40.53], [-0.83, -3.49, 40.4], [-3.34, -1.16, 40.07], [-6.39, -4.45, 39.8], [-4.86, -2.88, 38.53], [0.17, -6.18, 38.29], [-2.35, -3.82, 37.96], [-4.83, -5.58, 37.82], [-7.35, -3.23, 37.49], [-3.33, -1.28, 37.25], [-0.79, -4.94, 35.99], [-4.85, -3.0, 35.73], [-6.36, -5.9, 35.39], [-1.78, -2.42, 35.23], [-3.33, -5.29, 34.98], [-7.32, -3.36, 34.67], [-5.76, -1.82, 33.34], [-0.8, -5.07, 33.27], [-3.27, -2.72, 32.74], [-5.84, -4.55, 32.72], [-0.14, -2.22, 32.23], [-3.25, -5.46, 32.29], [-2.88, -9.26, 43.67], [1.1, -7.2, 43.32], [-0.36, -10.12, 43.02], [-3.88, -6.68, 42.95], [-5.36, -9.55, 42.58], [-1.4, -7.63, 42.45], [-0.85, -0.78, 41.07], [-2.87, -9.35, 40.84], [-5.41, -6.98, 40.53], [0.18, -8.74, 40.4], [-2.33, -6.41, 40.07], [-5.38, -9.69, 39.8], [-3.85, -8.12, 38.53], [-0.84, -0.94, 38.29], [-1.34, -9.06, 37.96], [-5.84, -0.34, 37.82], [-6.34, -8.47, 37.49], [-2.33, -6.53, 37.25], [0.22, -10.21, 35.96], [-3.85, -8.25, 35.74], [-7.35, -0.67, 35.35], [-0.74, -7.66, 35.3], [-4.31, -0.09, 34.94], [-6.32, -8.64, 34.7], [-4.79, -7.02, 33.37], [0.23, -10.39, 33.19], [-2.29, -7.96, 32.95], [-4.84, -9.73, 32.65], [0.75, -7.42, 32.5], [-4.3, -0.09, 32.23]], "relaxed_positions_A": [[-2.02, -5.83, 6.73], [-4.03, -4.66, 7.98], [-4.03, -6.99, 9.71], [-2.02, -5.82, 11.53], [-4.04, -4.66, 12.71], [-4.04, -4.66, 15.49], [-2.02, -5.82, 16.66], [-4.04, -6.99, 18.45], [-4.04, -4.66, 20.24], [-2.02, -5.82, 21.42], [-2.02, -5.82, 24.2], [-4.04, -4.66, 25.37], [-4.04, -6.98, 27.14], [-1.96, -5.78, 28.75], [-4.0, -4.75, 29.92], [-4.04, -2.33, 6.73], [-6.05, -1.16, 7.98], [-6.05, -3.49, 9.71], [-4.04, -2.33, 11.53], [-6.05, -1.16, 12.71], [-6.05, -1.16, 15.49], [-4.04, -2.33, 16.66], [-6.05, -3.49, 18.45], [-6.05, -1.16, 20.24], [-4.04, -2.33, 21.42], [-4.04, -2.33, 24.2], [-6.05, -1.16, 25.37], [-6.09, -3.51, 27.27], [-4.02, -2.32, 29.07], [-6.0, -1.03, 30.23], [-6.05, -5.83, 6.73], [0.0, -4.66, 7.98], [0.0, -6.99, 9.71], [-6.05, -5.82, 11.53], [0.0, -4.66, 12.71], [0.0, -4.66, 15.49], [-6.05, -5.82, 16.66], [0.0, -6.99, 18.45], [0.0, -4.66, 20.24], [-6.05, -5.82, 21.42], [-6.05, -5.82, 24.2], [0.0, -4.66, 25.37], [0.01, -7.0, 27.11], [-6.15, -5.9, 29.12], [-0.18, -4.78, 30.39], [-0.0, -2.33, 6.73], [-2.02, -1.16, 7.98], [-2.02, -3.49, 9.71], [0.0, -2.33, 11.53], [-2.02, -1.16, 12.71], [-2.02, -1.16, 15.49], [0.0, -2.33, 16.66], [-2.02, -3.49, 18.45], [-2.02, -1.16, 20.24], [0.0, -2.33, 21.42], [0.0, -2.33, 24.2], [-2.02, -1.16, 25.37], [-2.0, -3.45, 27.17], [0.01, -2.35, 29.26], [-2.07, -0.97, 30.27], [-0.0, -9.32, 6.73], [-2.02, -8.15, 7.98], [-2.02, -10.48, 9.71], [0.0, -9.32, 11.53], [-2.02, -8.15, 12.71], [-2.02, -8.15, 15.49], [0.0, -9.32, 16.66], [-4.04, 0.0, 18.45], [-2.02, -8.15, 20.24], [0.0, -9.32, 21.42], [0.0, -9.32, 24.2], [-2.02, -8.15, 25.37], [-4.01, -0.02, 27.13], [0.05, -9.37, 28.78], [-1.85, -8.1, 30.07], [-4.04, -9.32, 6.73], [-6.05, -8.15, 7.98], [-6.05, -10.48, 9.71], [-4.04, -9.32, 11.53], [-6.05, -8.15, 12.71], [-6.05, -8.15, 15.49], [-4.04, -9.32, 16.66], [0.0, 0.0, 18.45], [-6.05, -8.15, 20.24], [-4.04, -9.32, 21.42], [-4.04, -9.32, 24.2], [-6.05, -8.15, 25.37], [0.04, -0.02, 27.15], [-3.93, -9.3, 28.8], [-5.94, -8.39, 30.09], [-3.95, -3.99, 43.68], [0.04, -1.93, 43.32], [-1.42, -4.85, 43.02], [-4.94, -1.41, 42.95], [-6.42, -4.28, 42.59], [-2.47, -2.37, 42.45], [0.11, -6.0, 41.07], [-3.93, -4.08, 40.85], [-6.47, -1.71, 40.53], [-0.88, -3.47, 40.41], [-3.4, -1.14, 40.08], [-6.44, -4.43, 39.81], [-4.91, -2.85, 38.53], [0.11, -6.15, 38.3], [-2.41, -3.79, 37.96], [-4.88, -5.56, 37.82], [-7.41, -3.2, 37.49], [-3.39, -1.26, 37.26], [-0.85, -4.91, 36.0], [-4.89, -2.98, 35.74], [-6.43, -5.88, 35.39], [-1.83, -2.39, 35.22], [-3.37, -5.27, 34.98], [-7.36, -3.33, 34.69], [-5.8, -1.8, 33.38], [-0.83, -5.03, 33.3], [-3.31, -2.68, 32.7], [-5.89, -4.53, 32.7], [-0.16, -2.2, 32.27], [-3.26, -5.39, 32.31], [-2.94, -9.23, 43.68], [1.05, -7.17, 43.32], [-0.41, -10.1, 43.02], [-3.93, -6.65, 42.95], [-5.42, -9.52, 42.59], [-1.46, -7.61, 42.45], [-0.9, -0.76, 41.07], [-2.92, -9.32, 40.85], [-5.46, -6.95, 40.53], [0.13, -8.71, 40.41], [-2.39, -6.38, 40.08], [-5.44, -9.67, 39.81], [-3.9, -8.09, 38.53], [-0.89, -0.91, 38.3], [-1.4, -9.03, 37.96], [-5.89, -0.32, 37.82], [-6.4, -8.44, 37.49], [-2.38, -6.5, 37.26], [0.17, -10.18, 35.97], [-3.89, -8.22, 35.73], [-7.42, -0.65, 35.35], [-0.8, -7.62, 35.29], [-4.36, -0.07, 34.95], [-6.39, -8.6, 34.7], [-4.85, -6.99, 33.37], [0.18, -10.35, 33.21], [-2.35, -7.93, 32.94], [-4.9, -9.71, 32.67], [0.68, -7.39, 32.48], [-4.35, -0.03, 32.23]], "largest_force_eV_per_A": 0.039}, "notes_on_the_results": {"warnings": ["The slab of CaIn₂P₂ carries a field, by which its levels are put 0.14 eV lower at the interface than in its middle. The values are less sure for that.", "Alone, the slab of CaIn₂P₂ has states deep in its gap, as a face that isn't fully reconstructed does. Its bare levels, the dipole and the work may therefore be far from a real surface's, and so may the line-up where the crystals hardly bond."]}, "run_times": ["structure search with the learned potential PET-MAD and D3 (150 atoms): 190 s on 16 vCPUs (AMD EPYC).", "r²SCAN+rVV10 potentials and edges of a bulk crystal in our DFT code (10 atoms): 14 s on 16 vCPUs (Intel Xeon).", "HSE06 band edges of a bulk crystal in our DFT code (10 atoms): 13 s on 16 vCPUs (Intel Xeon).", "r²SCAN+rVV10 relaxation of a slab in our DFT code, 3 runs (60 to 150 atoms): 72 to 493 s each on 16 vCPUs (AMD EPYC, Intel Xeon).", "r²SCAN+rVV10 single point of a slab in our DFT code (150 atoms): 313 s on 60 vCPUs (Intel Xeon).", "r²SCAN+rVV10 single point of a slab in our DFT code, 2 runs (60 to 90 atoms): 103 to 172 s each on 16 vCPUs (AMD EPYC, Intel Xeon)."]}